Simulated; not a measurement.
{"formula": "RaSr2F6", "space_group": "I4/mmm", "property": "orbital make-up of the electronic states", "method": {"name": "r²SCAN, with Löwdin's projections of the states", "program": "our DFT code", "known_error": "In our tests on 61 crystals, our DFT code and VASP agreed within 0.05 eV on a centre and 1 point on a share nine times in ten, but another choice of orbitals often changes a share by 10 to 60% of itself, and typically moves a centre by 0.1 eV, or by 0.3 for an early metal's d and 0.7 for a metal's p."}, "notes": ["Our DFT code projects the states on free atoms' orbitals, made orthogonal by Löwdin's method, and our own script averages over energy, so counts and shares are approximate.", "A shell's centre is the mean energy of the middle 80% of its filled states, over all its element's atoms, and its marks are the means around their 10% and 90% points. Its count includes its share of the bonds, so a formally empty shell has one too.", "What a shell has below the lowest energy that is counted, as in the 2s bands of N, O and F, is left out, so its count can be short.", "Energies are from the valence-band top, and states are counted down to −12 eV. A shell may have gaps between its marks, so its centre is a mean and needn't be a level. Weight in a distant band can pull a mark far out, and the centre too.", "The shares of the highest filled and the lowest empty state are means over any states that are degenerate with them. Those within 0.3 eV can differ, since a flatter band nearby can outweigh that state.", "The empty d shells of Ra and Sr are projected on for the shares, and not for the counts.", "The d shells of Ra and Sr are wide enough to take in part of the neighbours' states, so their weight in the filled states can be too high.", "The values leave out spin–orbit coupling.", "The remaining notes are on the crystal's structure and ground state.", "Nearly all the compounds of Ra from which the hull is built are copies of like elements' compounds, so a missing competing phase is likelier than usual.", "The gap of a halide in r²SCAN is typically 25 to 35% too narrow, by our tests.", "With spin–orbit coupling a gap in r²SCAN is usually too narrow, so it needn't be nearer the real one than the gap without."], "caution": "Some of these results are doubtful; see the notes after them.", "structure": {"cell": {"a": 4.207, "c": 18.224}, "sites": [["Ra", "2a", 0, 0, 0], ["Sr", "4e", 0, 0, 0.3277], ["F", "4d", 0, 0.5, 0.25], ["F", "8g", 0, 0.5, 0.0938]], "relaxed_in": "r²SCAN", "starting_structure": "a guess, made by putting other elements into another crystal's structure, with its cell estimated from like compounds, by learned potentials and a fit to DFT's volumes"}, "values": {"filled_shells": {"F 2p": {"electrons_per_atom": 5.8, "centre_eV": -0.91, "lower_mark_eV": -1.6, "upper_mark_eV": -0.3}}, "shares_within_0.3_eV_of_the_valence_band_top_percent": {"F 2p": 92, "the rest": 7}, "shares_within_0.3_eV_of_the_conduction_band_bottom_percent": {"Ra 6d": 22, "F 2p": 6, "Sr 4d": 3, "the rest": 69}, "shares_of_the_highest_filled_state_percent": {"F 2p": 91, "the rest": 9}, "shares_of_the_lowest_empty_state_percent": {"Ra 6d": 17, "F 2p": 4, "Sr 4d": 2, "the rest": 77}}, "ground_state": {"method": "r²SCAN", "program": "our DFT code", "energy_above_hull_meV_per_atom": 28, "magnetic_order": "none"}, "notes_on_the_results": {"notes": ["The rest of the states lies in shells that aren't named, such as most elements' outer s, or in no orbital, as between the atoms. At the conduction-band bottom it is so large that the named shells are a poor description. Most metals' empty p shells aren't projected on, so their neighbours' counts and shares take in part of that weight."]}, "run_times": {"this_property": ["Our DFT code, r²SCAN single point with density of states, 2 runs (9 atoms, 6×6×6 k-mesh, 14×14×14 k-mesh for the density of states): 18 to 28 s each on 16 vCPUs (Intel Xeon).", "Of these, the runs added for the analysis of the shells (methods run: r²SCAN) used 7.5 vCPU-minutes.", "Of these, the runs added for the analysis of the band edges (methods run: r²SCAN) used 4.8 vCPU-minutes.", "A calculation may also rest on runs that weren't added for it."]}}